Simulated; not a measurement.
{"film": "amorphous In₂O₃", "defect": "one added F", "series": "Added F atoms in amorphous In₂O₃, from site to site", "method": "Plane-wave PAW DFT in our DFT code, at the one k-point (¼, ¼, ¼) and at the film's own fixed lattice. r²SCAN found the structures, with the middle of a smooth cutoff at 330 eV in the searches and then at 540 eV. HSE06, DD-PBE0 and HISS are single points at those structures, at 510 eV. DD-PBE0 has 1/ε∞ = 0.243 of exact exchange, by the film's calculated ε∞, and HISS is a double range-separated hybrid. An even number of electrons was relaxed without spin, and then tested for a lower magnetic state in r²SCAN, but not in the hybrids. \"HSE06, relaxed\" is no single point, but has each structure converged again in HSE06. At each charge DFT relaxed starting structures about the site. Where a first round of those gave a form of the wanted sort, with an even number of electrons, a learned potential proposed more. The lowest form of that sort was taken, which needn't be the lowest in the cell. Where hops were searched, it then settled, step by step, into any lower minimum that it reaches with its charge kept, either over less than 0.2 eV or, if that minimum is no hop away, by a way no higher than its lowest hop. The film wasn't annealed about it. Only the ion F⁻ was searched, between the film's atoms or in the place of an O that it pushes out. The first starts lay within about 3.5 Å of the chosen O, and were followed wherever they relaxed to. A hop moves the defect by over 1.5 Å, or changes which anions are bonded to each other. It keeps its charge all the way, and in r²SCAN has a barrier back of at least 0.15 eV. Ways on which the charge leaves for a band weren't aimed at, and don't count. A move of under 2.5 Å counts only if the ion both loses a metal and gains one. Changing places with an O was hardly searched. A hop may only cross the void that it's in, and leaving that can take several times as much, so the lowest doesn't show how mobile it is. A hop's barrier is r²SCAN's highest saddle over the start, with no zero-point energy or correction for images. Where it has several, those within 0.1 eV of that one were tested too, and some lower ones, as where its prefactor is large. Its rate adds the waiting time over any of them that lengthens the wait by a quarter or more in some method. An untested one may still be the slowest. A rate is along that one way, and counts no time in any minimum but the start. A hop's end may fall further. A single hop may be undone, so these aren't the activation energies of diffusion. Climbing-image nudged elastic bands (NEBs) ran towards the likeliest neighbouring minima. A saddle was sought at each hump, and any that converged was relaxed down both sides, until saddles, or NEBs with no hump, joined the two ends, or a few rounds had run. The lowest hops found are given, with each sort of end in turn. Rates are from harmonic transition-state theory with quantum modes and no thermal expansion, times Skodje and Truhlar's tunnelling factor for a parabolic barrier. A prefactor is one saddle's rate divided by exp(−barrier/kT), so it includes the zero-point energy, which the barrier leaves out. Every method's rate has r²SCAN's prefactor, in which any other mode within 15 cm⁻¹ of zero counts as 15. The modes are the whole cell's, at the lower cutoff. Structures and charges are r²SCAN's. A way that was still unjoined after a few rounds of NEBs was dropped, unless those put it under every joined hop, in which case more were run. In, Ga and Zn count as bonded to O, F or N within 2.65, 2.35 and 2.5 Å, and to Cl within 0.35 more. Two anions are bonded within 2.1 Å, or 2.3 with Cl. A metal's count of O leaves out an added O₂. Its bond to O is broken or made if it passes that length by 0.15 Å on both sides.", "film's_making": "The film is modelled by 7 cubic, periodic and stoichiometric cells of 180 atoms, with no surface and no hydrogen of their own. A learned potential cooled each from a melt, at 30 K/ps from 1,900 to 700 K, at no pressure. Most compositions were cooled more slowly, but those like this one then tend to crystallise. 5 more of this film's cells were dropped for beginning to crystallise. r²SCAN relaxed the cells to zero pressure, though a cube keeps a shear stress of about 1 GPa, and aged them: it put a vacancy (neutral, and +2) or a proton at each O, or a hydride beside each metal atom, relaxed, undid that and relaxed again, and kept any form that was over 0.04 eV lower with no O–O or metal–metal bond. A wider search can still find lower ones. A sputtered or ALD film isn't made so, and its structure may differ.", "known_errors": "At 14 sites of seven such defects in two compositions, r²SCAN's search was repeated with about twice the starts and paths. Two, of F and Cl in an O's place, found lower starts and hadn't ended. Of the others' 14 lowest barriers, eight stayed within 0.05 eV, and six fell, by 3 to 23%, so a lower hop is often missed. Converged again in cells four times as large, in r²SCAN at the lower cutoff, 13 barriers moved by 0.06 eV (root mean square; 4% of their mean), and one of them by about 20%. Another, which moves 26 atoms, didn't converge there. At the same structures, 94 r²SCAN barriers, none of them O₂'s, differed in VASP by 0.05 eV (root mean square; 4% of their mean), and the oxide ion's by 9%. Against the RPA at the same structures, 131 barriers of F, Cl, N₂ and the oxide ion differed by 8% in r²SCAN, 4% in HSE06, 5% in DD-PBE0 and 14% in HISS (root mean squares, over their mean of 1.3 eV). These defects' prefactors weren't tested, and nor was the harmonic approximation.", "lab_check": "We know of no measured barrier or rate that is surely this defect's, so these values are unchecked.", "cell": {"atoms": "In72 O108", "side_Å": 13.44, "film's_density_g/cm³": 6.77}, "site": "cell 4, site 116, an O that was chosen at random, apart from its cell's others", "charges": [{"charge": "−1", "start": {"it_is": "a fluoride ion", "its_anions": [{"atom": "F", "its_metals_(and_how_many_O_each_has)": "In at 2.17 Å (4 O), In at 2.19 Å (5 O), In at 2.59 Å (5 O)", "Bader_charge_e": -0.8}]}, "search": "21 relaxations at neighbouring places, 24 NEBs and 24 saddles, some of which may be the same", "hops": [{"hop": "F moves to another place", "its_move_Å": 2.8, "its_metals": {"kept": "In", "lost": "In2", "gained": "In2"}, "saddles_on_the_way": 2, "at_the_highest": "a rearrangement on the way", "film's_change": {"furthest_move": "F by 2.80 Å", "move_over_0.5_Å": "1 F and 6 O", "bonds_broken": "9 In–O", "bonds_made": "8 In–O"}, "saddle": {"its_unstable_mode_moves_most": "O", "its_anions": [{"atom": "F", "its_metals_(and_how_many_O_each_has)": "In at 2.24 Å (5 O), In at 2.25 Å (4 O), In at 2.30 Å (5 O)", "Bader_charge_e": -0.8}], "moving_O's_metals": "In at 2.04 Å (5 O), In at 2.08 Å (5 O), In at 2.26 Å (5 O)", "atoms_within_3.5_Å_of_the_moving_O_xyz": "O 0.00 0.00 0.00; In 0.02 -1.60 1.27; In 0.45 1.69 -1.13; In -1.70 -0.62 -1.35; F 0.14 -0.12 -2.52; O -1.87 -1.87 0.38; O 1.26 1.25 2.27; O -1.70 1.54 -1.78; In 1.91 -1.30 -1.80; In -0.60 2.15 2.01; O 2.52 1.64 -0.81; In 2.89 0.80 1.06; O -0.46 3.17 0.15; O 3.00 -1.15 -0.01; O -0.78 -0.82 3.15; O 0.43 -2.71 -2.05", "imaginary_wavenumber_cm⁻¹": 116}, "end": {"it_is": "a fluoride ion", "its_anions": [{"atom": "F", "its_metals_(and_how_many_O_each_has)": "In at 2.16 Å (4 O), In at 2.18 Å (4 O), In at 2.22 Å (5 O)", "Bader_charge_e": -0.8}]}, "end_over_the_start_eV": {"r²SCAN": 0.74, "HSE06": 0.49, "DD-PBE0": 0.5, "HISS": 0.23, "HSE06, relaxed": 0.45}, "barrier_eV": {"r²SCAN": 1.27, "HSE06": 1.15, "DD-PBE0": 1.16, "HISS": 1.06, "HSE06, relaxed": 1.12}, "barrier's_range_across_methods": {"eV": 0.21, "percent_of_their_mean": 19}, "zero-point_change_eV": 0.02, "other_saddles_that_slow_it": [{"over_r²SCAN's_highest_eV": {"r²SCAN": -0.11, "HSE06": -0.04, "DD-PBE0": -0.05, "HISS": 0.04}, "imaginary_wavenumber_cm⁻¹": 56, "zero-point_change_eV": 0.0, "prefactor_THz": {"100 °C": 34.0, "250 °C": 38.0, "400 °C": 39.0}}], "rates": {"100 °C": {"prefactor_THz": 15.0, "log10_of_the_rate_per_second": {"r²SCAN": -4.1, "HSE06": -2.5, "DD-PBE0": -2.5, "HISS": -1.5, "HSE06, relaxed": -2.0}, "range_in_decades": 2.5}, "250 °C": {"prefactor_THz": 18.0, "log10_of_the_rate_per_second": {"r²SCAN": 1.0, "HSE06": 2.1, "DD-PBE0": 2.0, "HISS": 2.7, "HSE06, relaxed": 2.4}, "range_in_decades": 1.8}, "400 °C": {"prefactor_THz": 20.0, "log10_of_the_rate_per_second": {"r²SCAN": 3.7, "HSE06": 4.6, "DD-PBE0": 4.5, "HISS": 5.1, "HSE06, relaxed": 4.8}, "range_in_decades": 1.4}}, "notes": ["Its rates count the other saddle given too, while the barrier and the prefactor beside them are those of r²SCAN's highest alone. A height over it is from single points at both saddles, as the search left them, with spin tested only at a narrow gap. Relaxed HSE06 takes HSE06's."]}, {"hop": "F moves to another place", "its_move_Å": 2.91, "its_metals": {"kept": "In", "lost": "In2", "gained": "In2"}, "saddles_on_the_way": 1, "film's_change": {"furthest_move": "F by 2.91 Å", "move_over_0.5_Å": "1 F and 5 O", "bonds_broken": "5 In–O", "bonds_made": "4 In–O"}, "saddle": {"its_unstable_mode_moves_most": "O", "its_anions": [{"atom": "F", "its_metals_(and_how_many_O_each_has)": "In at 2.09 Å (4 O), In at 2.28 Å (6 O), In at 2.58 Å (5 O)", "Bader_charge_e": -0.8}], "moving_O's_metals": "In at 2.01 Å (6 O), In at 2.10 Å (6 O), In at 2.11 Å (7 O)", "atoms_within_3.5_Å_of_the_moving_O_xyz": "O 0.00 0.00 0.00; In 1.57 1.14 -0.51; In -1.42 -1.15 -1.03; In 0.19 -0.15 2.10; O -0.96 -2.08 1.07; F -0.18 -0.05 -2.59; O 0.43 1.99 1.64; In 0.90 -2.81 0.31; O 0.11 -2.55 -1.62; O 2.56 -0.50 -1.62; O 1.77 -1.83 1.90; O -3.26 -0.39 -0.27; O -1.90 0.54 2.70; O 3.21 0.80 0.85", "imaginary_wavenumber_cm⁻¹": 64}, "end": {"it_is": "a fluoride ion", "its_anions": [{"atom": "F", "its_metals_(and_how_many_O_each_has)": "In at 2.16 Å (5 O), In at 2.29 Å (6 O), In at 2.41 Å (6 O)", "Bader_charge_e": -0.8}]}, "end_over_the_start_eV": {"r²SCAN": 0.82, "HSE06": 0.79, "DD-PBE0": 0.79, "HISS": 0.81, "HSE06, relaxed": 0.76}, "barrier_eV": {"r²SCAN": 1.47, "HSE06": 1.36, "DD-PBE0": 1.37, "HISS": 1.28, "HSE06, relaxed": 1.33}, "barrier's_range_across_methods": {"eV": 0.18, "percent_of_their_mean": 14}, "zero-point_change_eV": 0.02, "rates": {"100 °C": {"prefactor_THz": 37.0, "log10_of_the_rate_per_second": {"r²SCAN": -6.2, "HSE06": -4.8, "DD-PBE0": -4.9, "HISS": -3.8, "HSE06, relaxed": -4.3}, "range_in_decades": 2.5}, "250 °C": {"prefactor_THz": 47.0, "log10_of_the_rate_per_second": {"r²SCAN": -0.5, "HSE06": 0.5, "DD-PBE0": 0.5, "HISS": 1.3, "HSE06, relaxed": 0.9}, "range_in_decades": 1.8}, "400 °C": {"prefactor_THz": 52.0, "log10_of_the_rate_per_second": {"r²SCAN": 2.7, "HSE06": 3.5, "DD-PBE0": 3.5, "HISS": 4.1, "HSE06, relaxed": 3.8}, "range_in_decades": 1.4}}}], "barriers_of_the_other_hops_that_were_found,_in_r²SCAN_at_the_lower_cutoff_eV": [1.52, 1.52, 2.0], "notes": ["r²SCAN's search also met a minimum 0.12 eV under the start, with the defect 5.0 Å away and 3 of the atoms moved by over 0.5 Å."]}], "note_on_the_runs": "A run of rough relaxations has up to four, with the time of all and the steps of the longest.", "run_times": ["rough r²SCAN relaxations of a search, in our DFT code, 6 runs (181 atoms): 283 to 1,191 s each on 4 vCPUs (AMD EPYC, Intel Xeon).", "rough r²SCAN bands, with their saddles and descents, in our DFT code, 24 runs (181 atoms): 374 to 5,433 s each on 4 vCPUs (AMD EPYC, Intel Xeon).", "r²SCAN saddle search and single point, in our DFT code, 2 runs (181 atoms): 543 to 1,040 s each on 8 vCPUs (Intel Xeon).", "single points in HSE06, DD-PBE0, HISS, with the search for lower states, in our DFT code, 2 runs (181 atoms): 675 to 956 s each on 16 vCPUs (AMD EPYC).", "HSE06 saddle search and single point, in our DFT code, 2 runs (181 atoms): 1,911 to 2,295 s each on 16 vCPUs (Intel Xeon).", "r²SCAN relaxation and single point, in our DFT code, 2 runs (181 atoms): 219 to 924 s each on 8 vCPUs (AMD EPYC, Intel Xeon).", "single points in HSE06, DD-PBE0, HISS, with the search for lower states, in our DFT code, 2 runs (181 atoms): 46 to 48 s each on one H100.", "HSE06 relaxation and single point, in our DFT code (181 atoms): 24 s on one H100.", "the whole cell's rough r²SCAN force constants, by finite differences, in our DFT code, 4 runs (181 atoms): 246 to 260 s each on one H100.", "HSE06 relaxation and single point, in our DFT code (181 atoms): 464 s on 16 vCPUs (AMD EPYC).", "single points in r²SCAN, HSE06, DD-PBE0, HISS, with the search for lower states, in our DFT code, 2 runs (181 atoms): 49 to 54 s each on one H100."]}